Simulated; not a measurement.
{"formula": "Fe8RhS8", "space_group": "Fmmm", "property": "Bader charges", "method": {"name": "r²SCAN, with Bader's analysis of the density", "program": "our DFT code", "known_error": "In our tests on over 100 crystals, our DFT code's and VASP's mean charges of an element differed by 0.01 e in the median, and by about 0.3 e at most, in perchlorates, where our DFT code's match a calculation with all the electrons."}, "notes": ["Sites are numbered by element in the order of the structure's list, and are given only where an element's atoms differ by 0.05 e or more.", "A Bader charge is not an oxidation state: in a salt it's usually smaller, and in an alloy it also counts how the atoms share the space.", "Our own script averages the atoms' charges, and gives any maximum of the density on a bond between two like atoms of a non-metal or metalloid to those atoms.", "Electrons between the atoms, as in an electride, count as an atom's unless the density has a maximum there.", "The remaining notes are on the crystal's structure and ground state.", "r²SCAN can give a metal moments that are too large, or that the real one lacks, and can choose the wrong order."], "structure": {"cell": {"a": 10.208, "b": 10.332, "c": 10.651}, "sites": [["Fe", "32p", 0.1231, 0.1208, 0.3722], ["Rh", "4a", 0, 0, 0], ["S", "8f", 0.25, 0.25, 0.25], ["S", "8g", 0.2408, 0, 0], ["S", "8h", 0, 0.245, 0], ["S", "8i", 0, 0, 0.2271]], "relaxed_in": "r²SCAN", "starting_structure": "a guess, made by putting other elements into another crystal's structure, and relaxing or resizing it with learned potentials"}, "values": {"mean_charges_e": {"Fe": 0.85, "Rh": 0.48, "S": -0.91}, "charges_of_unlike_sites_e": {"S1": -1.0, "S2": -0.88, "S3": -0.88, "S4": -0.89}, "mean_basin_volumes_Å3": {"Fe": 11.5, "Rh": 15.9, "S": 21.6}}, "ground_state": {"method": "r²SCAN", "program": "our DFT code", "energy_above_hull_meV_per_atom": 24, "magnetic_order": "antiferromagnetic"}, "notes_on_the_results": {"notes": ["The remaining notes are on the crystal's structure and ground state.", "The crystal's relaxation began in space group Fm-3m with 17 atoms in the primitive cell, and didn't keep that symmetry."]}, "run_times": {"this_property": ["Our DFT code, r²SCAN single point with Bader charges (34 atoms, 150 k-points, spin-polarised): 3.5 min on 16 vCPUs (Intel Xeon)."]}}